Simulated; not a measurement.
{"formula": "Ba2NiSb2", "space_group": "C2/m", "property": "orbital make-up of the electronic states", "method": {"name": "r²SCAN+rVV10, with Löwdin's projections of the states", "program": "our DFT code", "known_error": "In our tests on 61 crystals, our DFT code and VASP agreed within 0.05 eV on a centre and 1 point on a share nine times in ten, but another choice of orbitals often changes a share by 10 to 60% of itself, and typically moves a centre by 0.1 eV, or by 0.3 for an early metal's d and 0.7 for a metal's p."}, "notes": ["Our DFT code projects the states on free atoms' orbitals, made orthogonal by Löwdin's method, and our own script averages over energy, so counts and shares are approximate.", "A shell's centre is the mean energy of the middle 80% of its filled states, over all its element's atoms, and its marks are the means around their 10% and 90% points. Its count includes its share of the bonds, so a formally empty shell has one too.", "Energies are from the Fermi level, and states are counted down to −12 eV, or −17 for Ba 5p, Sb 5s and Sb 5p. A shell may have gaps between its marks, so its centre is a mean and needn't be a level. Weight in a distant band can pull a mark far out, and the centre too.", "Densities of states are of both spins, and are converged to about 5%, except beside narrow peaks and in dips. Those at the Fermi level are averaged over about 0.1 eV, so beside a steep edge they take in its tail.", "The rest of the states lies in shells that aren't named, such as most elements' outer s, or in no orbital, as between the atoms. Most metals' empty p shells aren't projected on, so their neighbours' counts and shares take in part of that weight.", "The empty d shell of Ba is projected on for the shares, and not for the counts.", "The d shell of Ba is wide enough to take in part of the neighbours' states, so its weight at the Fermi level can be too high.", "These states are calculated without spin–orbit coupling, which would split Ba 5p and Sb 5p."], "values": {"filled_shells": {"Ba 5p": {"electrons_per_atom": 6.0, "centre_eV": -13.57, "lower_mark_eV": -14.0, "upper_mark_eV": -13.1}, "Ni 3d": {"electrons_per_atom": 9.0, "centre_eV": -1.2, "lower_mark_eV": -2.4, "upper_mark_eV": -0.4}, "Sb 5s": {"electrons_per_atom": 1.8, "centre_eV": -8.8, "lower_mark_eV": -10.2, "upper_mark_eV": -7.0}, "Sb 5p": {"electrons_per_atom": 4.4, "centre_eV": -2.03, "lower_mark_eV": -4.1, "upper_mark_eV": -0.5}}, "states_at_the_fermi_level_per_eV_per_atom": 0.6, "mean_states_per_eV_per_atom_in_ranges_from_the_fermi_level": {"−1.5 to 0 eV": 1.31, "−0.3 to 0 eV": 0.86, "0 to 0.3 eV": 0.31, "0 to 1.5 eV": 0.4}, "shares_at_the_fermi_level_percent": {"Ni 3d": 43, "Sb 5p": 34, "Ba 5d": 17, "Sb 5s": 1, "the rest": 5}, "states_at_the_fermi_level_per_eV_per_atom_of_its_element": {"Ba 5d": 0.26, "Ni 3d": 1.3, "Sb 5s": 0.015, "Sb 5p": 0.51}}, "structure": {"cell": {"a": 12.616, "b": 4.414, "c": 12.167, "beta": 108.21}, "sites": [["Ba", "4i", 0.0845, 0, 0.4004], ["Ba", "4i", 0.3111, 0, 0.8673], ["Ni", "4i", 0.4265, 0, 0.1838], ["Sb", "4i", 0.0449, 0, 0.899], ["Sb", "4i", 0.3478, 0, 0.3472]], "relaxed_in": "r²SCAN+rVV10", "starting_structure": "a guess, made by putting other elements into a known structure and scaling its cell"}, "ground_state": {"method": "r²SCAN+rVV10", "program": "our DFT code", "energy_above_hull_meV_per_atom": 89, "magnetic_order": "none"}, "notes_on_the_results": {"notes": ["Within 1.5 eV of the Fermi level the density of states, per eV and atom and averaged over about 0.1 eV, is highest (2.98) at −1.00 eV. It stays above half of that from −1.18 to −0.78 eV. Within 1.5 eV of the Fermi level it is lowest (0.19) at +0.30 eV."]}, "run_times": {"this_property": ["Our DFT code, r²SCAN+rVV10 single point with density of states, 2 runs (10 atoms, 9×9×9 k-mesh, 16×16×16 k-mesh for the density of states): 3.4 to 3.6 min each on 16 vCPUs (AMD EPYC).", "Of these, the runs added for the analysis of the shells (methods run: r²SCAN+rVV10) used 54 vCPU-minutes.", "Of these, the runs added for the analysis of the Fermi level (methods run: r²SCAN+rVV10) used 58 vCPU-minutes.", "A calculation may also rest on runs that weren't added for it."]}}